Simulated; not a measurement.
{"formula": "Ra6Ru3O12Cl2", "space_group": "P-3m1", "property": "orbital make-up of the electronic states", "method": {"name": "r²SCAN, with Löwdin's projections of the states", "program": "our DFT code", "known_error": "In our tests on 61 crystals, our DFT code and VASP agreed within 0.05 eV on a centre and 1 point on a share nine times in ten, but another choice of orbitals often changes a share by 10 to 60% of itself, and typically moves a centre by 0.1 eV, or by 0.3 for an early metal's d and 0.7 for a metal's p."}, "notes": ["Our DFT code projects the states on free atoms' orbitals, made orthogonal by Löwdin's method, and our own script averages over energy, so counts and shares are approximate.", "A shell's centre is the mean energy of the middle 80% of its filled states, over all its element's atoms, and its marks are the means around their 10% and 90% points. Its count includes its share of the bonds, so a formally empty shell has one too.", "What a shell has below the lowest energy that is counted, as in the 2s bands of N, O and F, is left out, so its count can be short.", "Energies are from the valence-band top, and states are counted down to −12 eV. A shell may have gaps between its marks, so its centre is a mean and needn't be a level. Weight in a distant band can pull a mark far out, and the centre too.", "The shares of the highest filled and the lowest empty state are means over any states that are degenerate with them. Those within 0.3 eV can differ, since a flatter band nearby can outweigh that state.", "The rest of the states lies in shells that aren't named, such as most elements' outer s, or in no orbital, as between the atoms. Most metals' empty p shells aren't projected on, so their neighbours' counts and shares take in part of that weight.", "The empty d shell of Ra is projected on for the shares, and not for the counts.", "The d shell of Ra is wide enough to take in part of the neighbours' states, so its weight in the filled states can be too high.", "The values leave out spin–orbit coupling.", "The remaining notes are on the crystal's structure and ground state.", "Nearly all the compounds of Ra from which the hull is built are copies of like elements' compounds, so a missing competing phase is likelier than usual.", "The magnetic orders were compared without spin–orbit coupling, which is strong on Ru, and can change which is lowest.", "r²SCAN can choose the wrong magnetic order, or give one to a crystal that really has none."], "caution": "The crystal's structure or ground state is in some doubt; see the notes after the results.", "values": {"filled_shells": {"Ru 4d": {"electrons_per_atom": 5.7, "centre_eV": -4.38, "lower_mark_eV": -6.4, "upper_mark_eV": -0.6}, "O 2p": {"electrons_per_atom": 5.1, "centre_eV": -3.36, "lower_mark_eV": -6.0, "upper_mark_eV": -1.4}, "Cl 3p": {"electrons_per_atom": 5.8, "centre_eV": -3.71, "lower_mark_eV": -4.1, "upper_mark_eV": -3.4}}, "shares_within_0.3_eV_of_the_valence_band_top_percent": {"Ru 4d": 54, "O 2p": 39, "Ra 6d": 4, "the rest": 3}, "shares_within_0.3_eV_of_the_conduction_band_bottom_percent": {"Ru 4d": 65, "O 2p": 29, "Ra 6d": 4, "the rest": 2}, "shares_of_the_highest_filled_state_percent": {"Ru 4d": 51, "O 2p": 43, "Ra 6d": 3, "the rest": 3}, "shares_of_the_lowest_empty_state_percent": {"Ru 4d": 67, "O 2p": 27, "Ra 6d": 4, "the rest": 2}}, "structure": {"cell": {"a": 5.976, "c": 15.271}, "sites": [["Ra", "2d", "1/3", "2/3", 0.0766], ["Ra", "2d", "1/3", "2/3", 0.3593], ["Ra", "2d", "1/3", "2/3", 0.7884], ["Ru", "1a", 0, 0, 0], ["Ru", "2c", 0, 0, 0.1727], ["O", "6i", 0.1515, 0.8485, 0.9199], ["O", "6i", 0.157, 0.843, 0.2347], ["Cl", "2d", "1/3", "2/3", 0.5768]], "relaxed_in": "r²SCAN", "starting_structure": "a guess, made by putting other elements into another crystal's structure, with its cell estimated from like compounds, by learned potentials and a fit to DFT's volumes"}, "ground_state": {"method": "r²SCAN", "program": "our DFT code", "energy_above_hull_meV_per_atom": 7, "magnetic_order": "antiferromagnetic"}, "notes_on_the_results": {"notes": ["The remaining notes are on the crystal's structure and ground state.", "In its magnetic order, a distortion shifts atoms by up to 0.03 Å, which is averaged out in the structure that is given.", "Without a U, the gap in r²SCAN of a compound with moments on an open d shell can be several times too narrow."]}, "run_times": {"this_property": ["Our DFT code, r²SCAN single point with density of states, 2 runs (46 atoms, 75 k-points, 600-point k-mesh for the density of states, spin-polarised): 47 to 48 min each on 16 vCPUs (Intel Xeon).", "Of these, the runs added for the analysis of the shells (methods run: r²SCAN) used 13 vCPU-hours.", "Of these, the runs added for the analysis of the band edges (methods run: r²SCAN) used 13 vCPU-hours.", "A calculation may also rest on runs that weren't added for it."]}}